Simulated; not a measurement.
{"series": "Guests on sites of N at the intrinsic stacking fault on (1 1 1) in zinc-blende BN", "what_changes": "the guest", "about": "These values are gathered from the members' own records, and the series may have further members that aren't given here. A pair of members is compared in the methods that have both. The methods disagree on it if two put it in opposite orders, each by more than any stated margin, and it's otherwise too close to tell if one is within that margin. Signs are counted likewise. A percentage is null where the mean size is within the margin. Agreement between methods doesn't show that they're right.", "quantities": [{"quantity": "the segregation energy on the site nearest the fault's middle, in eV", "methods_and_checks": [{"for": ["a vacancy of N, at a charge of +1", "O on a site of N, at a charge of +1", "S on a site of N, at a charge of +1", "Se on a site of N, at a charge of +1"], "about": "Each energy is against a site far from the fault, and is negative where the fault binds the guest. The fault is polar: in r²SCAN an electron's potential energy steps by +0.083 eV across it, as the height rises towards the cation face. So a positive guest lies 0.083 eV higher anywhere below the fault, until free carriers screen the step. Its energies are shifted to count from the crystal on the other side, with the repeated cell's own field taken out. Every method takes r²SCAN's step, so they agree more than they otherwise would. r²SCAN relaxed a member in our DFT code, with plane waves and PAW, and any other functional is a single point on that structure, scaled to its own volume but for HSE06 and TASK. No segregation energy has been checked against a measurement."}, {"for": ["C on a site of N, at a charge of −1", "Si on a site of N, at a charge of −1", "Ge on a site of N, at a charge of −1", "Sn on a site of N, at a charge of −1"], "about": "Each energy is against a site far from the fault, and is negative where the fault binds the guest. The fault is polar: in r²SCAN an electron's potential energy steps by +0.083 eV across it, as the height rises towards the cation face. So a negative guest lies 0.083 eV higher anywhere above the fault, until free carriers screen the step. Its energies are shifted to count from the crystal on the other side, with the repeated cell's own field taken out. Every method takes r²SCAN's step, so they agree more than they otherwise would. r²SCAN relaxed a member in our DFT code, with plane waves and PAW, and any other functional is a single point on that structure, scaled to its own volume but for HSE06 and TASK. No segregation energy has been checked against a measurement."}, {"for": ["P on a site of N, neutral", "As on a site of N, neutral", "Sb on a site of N, neutral", "Bi on a site of N, neutral"], "about": "Each energy is against a site far from the fault, and is negative where the fault binds the guest. r²SCAN relaxed a member in our DFT code, with plane waves and PAW, and any other functional is a single point on that structure, scaled to its own volume but for HSE06 and TASK. No segregation energy has been checked against a measurement."}], "members": [{"member": "a vacancy of N, at a charge of +1", "r2SCAN": 0.226, "HSE06": 0.231, "PBEsol": 0.257}, {"member": "C on a site of N, at a charge of −1", "r2SCAN": 0.021, "HSE06": 0.02, "PBEsol": 0.019}, {"member": "O on a site of N, at a charge of +1", "r2SCAN": 0.024, "HSE06": 0.028, "PBEsol": 0.026}, {"member": "Si on a site of N, at a charge of −1", "r2SCAN": -0.18, "HSE06": -0.176, "PBEsol": -0.193}, {"member": "P on a site of N, neutral", "r2SCAN": -0.16, "HSE06": -0.154, "PBEsol": -0.17}, {"member": "S on a site of N, at a charge of +1", "r2SCAN": -0.092, "HSE06": -0.082, "PBEsol": -0.099, "r2SCAN in VASP": -0.089}, {"member": "Ge on a site of N, at a charge of −1", "r2SCAN": -0.247, "HSE06": -0.237, "PBEsol": -0.255}, {"member": "As on a site of N, neutral", "r2SCAN": -0.235, "HSE06": -0.225, "PBEsol": -0.242}, {"member": "Se on a site of N, at a charge of +1", "r2SCAN": -0.164, "HSE06": -0.15, "PBEsol": -0.17}, {"member": "Sn on a site of N, at a charge of −1", "r2SCAN": -0.439, "HSE06": -0.41, "PBEsol": -0.428}, {"member": "Sb on a site of N, neutral", "r2SCAN": -0.412, "HSE06": -0.386, "PBEsol": -0.41}, {"member": "Bi on a site of N, neutral", "note": "r²SCAN in VASP gave no result, as its run crashed, or ran out of time or memory.", "r2SCAN": -0.536, "HSE06": -0.499, "PBEsol": -0.524}], "agreement": {"margin": 0.01, "all methods": {"on_each_member's_sign": {"agree": 12, "disagree": 0}, "on_each_pair's_order": {"agree": 64, "disagree": 0, "too_close_to_tell": 2}}, "HSE06 against r2SCAN": {"on_each_member's_sign": {"agree": 12, "disagree": 0}, "on_each_pair's_order": {"agree": 64, "disagree": 0, "too_close_to_tell": 2}, "mean_difference": 0.0128, "mean_absolute_difference_as_percent_of_the_mean_size": 5.7, "mean_absolute_difference_in_changes_between_members_as_percent_of_their_mean_size": 5.1}, "PBEsol against r2SCAN": {"on_each_member's_sign": {"agree": 12, "disagree": 0}, "on_each_pair's_order": {"agree": 64, "disagree": 0, "too_close_to_tell": 2}, "mean_difference": 0.000417, "mean_absolute_difference_as_percent_of_the_mean_size": 4.1, "mean_absolute_difference_in_changes_between_members_as_percent_of_their_mean_size": 5.4}}}, {"quantity": "the segregation energy on the next site, 1.8 Å from the fault's middle, in eV", "methods_and_checks": [{"for": ["a vacancy of N, at a charge of +1", "O on a site of N, at a charge of +1", "S on a site of N, at a charge of +1", "Se on a site of N, at a charge of +1"], "about": "Each energy is against a site far from the fault, and is negative where the fault binds the guest. The fault is polar: in r²SCAN an electron's potential energy steps by +0.083 eV across it, as the height rises towards the cation face. So a positive guest lies 0.083 eV higher anywhere below the fault, until free carriers screen the step. Its energies are shifted to count from the crystal on the other side, with the repeated cell's own field taken out. Every method takes r²SCAN's step, so they agree more than they otherwise would. r²SCAN relaxed a member in our DFT code, with plane waves and PAW, and any other functional is a single point on that structure, scaled to its own volume but for HSE06 and TASK. No segregation energy has been checked against a measurement."}, {"for": ["C on a site of N, at a charge of −1", "Si on a site of N, at a charge of −1", "Ge on a site of N, at a charge of −1", "Sn on a site of N, at a charge of −1"], "about": "Each energy is against a site far from the fault, and is negative where the fault binds the guest. The fault is polar: in r²SCAN an electron's potential energy steps by +0.083 eV across it, as the height rises towards the cation face. So a negative guest lies 0.083 eV higher anywhere above the fault, until free carriers screen the step. Its energies are shifted to count from the crystal on the other side, with the repeated cell's own field taken out. Every method takes r²SCAN's step, so they agree more than they otherwise would. r²SCAN relaxed a member in our DFT code, with plane waves and PAW, and any other functional is a single point on that structure, scaled to its own volume but for HSE06 and TASK. No segregation energy has been checked against a measurement."}, {"for": ["P on a site of N, neutral", "As on a site of N, neutral", "Sb on a site of N, neutral", "Bi on a site of N, neutral"], "about": "Each energy is against a site far from the fault, and is negative where the fault binds the guest. r²SCAN relaxed a member in our DFT code, with plane waves and PAW, and any other functional is a single point on that structure, scaled to its own volume but for HSE06 and TASK. No segregation energy has been checked against a measurement."}], "members": [{"member": "a vacancy of N, at a charge of +1", "r2SCAN": 0.184, "HSE06": 0.178, "PBEsol": 0.205}, {"member": "C on a site of N, at a charge of −1", "r2SCAN": 0.088, "HSE06": 0.09, "PBEsol": 0.084}, {"member": "O on a site of N, at a charge of +1", "r2SCAN": -0.025, "HSE06": -0.026, "PBEsol": -0.021}, {"member": "Si on a site of N, at a charge of −1", "r2SCAN": 0.018, "HSE06": 0.019, "PBEsol": 0.008}, {"member": "P on a site of N, neutral", "r2SCAN": -0.093, "HSE06": -0.091, "PBEsol": -0.102}, {"member": "S on a site of N, at a charge of +1", "r2SCAN": -0.118, "HSE06": -0.115, "PBEsol": -0.121, "r2SCAN in VASP": -0.115}, {"member": "Ge on a site of N, at a charge of −1", "r2SCAN": -0.046, "HSE06": -0.038, "PBEsol": -0.05}, {"member": "As on a site of N, neutral", "r2SCAN": -0.153, "HSE06": -0.148, "PBEsol": -0.159}, {"member": "Se on a site of N, at a charge of +1", "r2SCAN": -0.181, "HSE06": -0.176, "PBEsol": -0.185}, {"member": "Sn on a site of N, at a charge of −1", "r2SCAN": -0.112, "HSE06": -0.097, "PBEsol": -0.103}, {"member": "Sb on a site of N, neutral", "r2SCAN": -0.244, "HSE06": -0.232, "PBEsol": -0.244}, {"member": "Bi on a site of N, neutral", "note": "r²SCAN in VASP gave no result, as its run crashed, or ran out of time or memory.", "r2SCAN": -0.336, "HSE06": -0.316, "PBEsol": -0.324}], "agreement": {"margin": 0.01, "all methods": {"on_each_member's_sign": {"agree": 11, "disagree": 0, "too_close_to_tell": 1}, "on_each_pair's_order": {"agree": 64, "disagree": 0, "too_close_to_tell": 2}}, "HSE06 against r2SCAN": {"on_each_member's_sign": {"agree": 12, "disagree": 0}, "on_each_pair's_order": {"agree": 64, "disagree": 0, "too_close_to_tell": 2}, "mean_difference": 0.0055, "mean_absolute_difference_as_percent_of_the_mean_size": 5.0, "mean_absolute_difference_in_changes_between_members_as_percent_of_their_mean_size": 5.0}, "PBEsol against r2SCAN": {"on_each_member's_sign": {"agree": 11, "disagree": 0, "too_close_to_tell": 1}, "on_each_pair's_order": {"agree": 64, "disagree": 0, "too_close_to_tell": 2}, "mean_difference": 0.0005, "mean_absolute_difference_as_percent_of_the_mean_size": 5.4, "mean_absolute_difference_in_changes_between_members_as_percent_of_their_mean_size": 6.3}}}]}